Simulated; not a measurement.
{"material": "Cmcm La₃TaO₇(110) on Fm-3m CaF₂(111)", "family": "junctions of semiconductors and insulators", "design": {"substrate": "CaF2", "film": "La3TaO7", "fit": 1}, "method": "One abrupt interface between two stoichiometric slabs in vacuum, at 0 K, with the film strained to the substrate. Indices are on the axes of each space group's standard setting. Each crystal was relaxed beforehand in r²SCAN+rVV10 in VASP. The learned potential PET-MAD ranked its faces and endings, and with D3 chose the arrangement, and but for magnetic metals and some other magnets set the film's thinning and inner displacements and each slab's far face, which DFT holds as they are. r²SCAN+rVV10 in our DFT code (PAW, 480 eV, dipole correction) relaxed up to 6 Å on each side of the interface, and the same atoms of each slab alone, for up to three pairs of endings. The values are those of the pair with the highest work of separation less the cost of its two cuts, which is the potential's less what the bare slabs gain in DFT. Band edges are those of the unstrained bulk crystals in HSE06, plus any spin–orbit shift from r²SCAN in VASP, lined up by the atoms' potentials in each slab's middle, and followed to the interface along any field there.", "check_against_measurements": {"summary": "The valence offsets were compared with published measurements on 103 pairs, whatever face was measured, and the conduction offsets on 40, many of them derived from measured gaps. They were 0.91 and 0.93 eV off (root mean square). Half of the valence offsets were within 0.38 eV, but 19 missed by over 1 eV, and the worst by 3.9 eV. Sorted afterwards, those with a face that is said to be made neutral by a partly filled plane, or with a warning of a field, did no better than predicting no change, and those with a gap of over 6 eV were about 1.2 eV off. The work and the dipole are unchecked. About a fifth of the library was added after this comparison: most of its magnets, ordered alloys and semimetals, every crystal of over 24 atoms, and those with Pr, Nd or a noble gas.", "properties": {"valence offset": {"bar": "missed, with a mean error in a change of 0.92 eV, against a bar of 0.35 and 1.76 for predicting no change", "least_change_taken_as_resolved": "0.95 eV"}, "conduction offset": {"bar": "missed, with a mean error in a change of 0.70 eV, against a bar of 0.35 and 1.42 for predicting no change", "least_change_taken_as_resolved": "0.95 eV"}}}, "known_limit": "Our DFT code often warns that a k-mesh, which is shifted off Γ, lacks the crystal's symmetry. For 107 bulk crystals with that warning, the HSE06 gaps were within 0.1 eV of VASP's. Its effect on the slabs is untested.", "warnings": ["Nothing tests how far the two crystals would react in time, or whether this interface could be grown. Other faces, endings or oxygen contents can give very different values."], "caution": "Some of these results are doubtful; see the notes after them.", "substrate": {"formula": "CaF2", "space_group": "Fm-3m", "lattice_lengths_A": [5.427, 5.427, 5.427], "face": "(111)", "cells_in_the_ending": 1, "outer_planes_before_relaxing": "F, Ca at 0.8 Å, F at 1.6 Å", "on_the_relaxed_bare_face": "each element's outermost atom lies at a depth of 0.0 Å for F and 0.8 Å for Ca", "hse06_gap_eV": 9.49, "r2scan_rvv10_gap_without_spin_orbit_coupling_eV": 7.94, "spin_orbit_coupling_included": false, "bare_ionisation_energy_eV": 9.66, "bare_electron_affinity_eV": 0.16}, "film": {"formula": "La3TaO7", "space_group": "Cmcm", "lattice_lengths_A": [11.17, 7.529, 7.749], "face": "(110)", "cells_in_the_ending": 1, "outer_planes_before_relaxing": "La, LaO at 0.6 Å, O₃ at 1.1 Å, LaO₃ at 2.8 Å (the cut goes through a plane of La₂, and leaves it partly filled, with La)", "on_the_relaxed_bare_face": "each element's outermost atom lies at a depth of 0.0 Å for La, 0.3 Å for O and 2.8 Å for Ta", "note": "The lattice lengths are the unstrained crystal's, and the bare levels the strained film's.", "hse06_gap_eV": 4.93, "r2scan_rvv10_gap_without_spin_orbit_coupling_eV": 3.94, "spin_orbit_coupling_included": true, "bare_ionisation_energy_eV": 4.54, "bare_electron_affinity_eV": -0.39}, "fit": "1 cell of La₃TaO₇(110) on 4 of CaF₂(111), with [1-10] along [1-21], in 51.0 Å² and 138 atoms; the film is strained by −1.0% and −1.3% in the plane and +0.9% along its normal", "values": {"valence_offset_eV": 3.97, "conduction_offset_eV": -0.59, "work_of_separation_J_per_m2": 0.85, "shortest_distance_across_A": 2.24, "interface_dipole_eV": -1.15, "alignment": "straddling (type I), with the lower conduction edge in La₃TaO₇ and the higher valence edge in La₃TaO₇"}, "standard_errors": {}, "definitions": {"valence_offset_eV": "The film's valence edge less the substrate's.", "conduction_offset_eV": "The film's conduction edge less the substrate's.", "work_of_separation_J_per_m2": "The energy to part the interface into two relaxed slabs, with the film still strained.", "shortest_distance_across_A": "The shortest distance between an atom of the substrate and one of the film.", "interface_dipole_eV": "How far joining raises the film's levels against the substrate's, from where a common vacuum level puts them."}, "search": ["the learned potential PET-MAD, with D3's dispersion, relaxed 48 placings of 3 pairs of endings, and has a work of separation of 1.14 J/m² for this one", "CaF₂ ends, before relaxing and in one cell of its face, in F, Ca at 0.8 Å, F at 1.6 Å", "La₃TaO₇ ends, before relaxing and in one cell of its face, in La, LaO at 0.6 Å, O₃ at 1.1 Å, LaO₃ at 2.8 Å (the cut goes through a plane of La₂, and leaves it partly filled, with La)"], "other_endings": ["in the same DFT with La₃TaO₇ ending in O, La at 0.7 Å, La at 1.1 Å, O₃ at 1.8 Å (the cut goes through a plane of La₂, and leaves it partly filled, with La), which ranks 0.05 J/m² behind: valence offset +4.34 eV, conduction offset −0.23 eV, dipole +0.27 eV and work of separation 0.67 J/m², with a bare ionisation energy of 5.59 eV for La₃TaO₇ and O–Ca nearest across (its joined cell's furthest atom, of O, moved 0.69 Å)", "in the same DFT with La₃TaO₇ ending in O, La at 0.5 Å, La at 1.0 Å, O at 1.6 Å (the cut goes through a plane of O₃, and leaves it partly filled, with O), which ranks 0.24 J/m² behind: valence offset +4.54 eV, conduction offset −0.02 eV, dipole +0.17 eV and work of separation 0.61 J/m², with a bare ionisation energy of 5.28 eV for La₃TaO₇ and O–Ca nearest across (its joined cell's furthest atom, of F, moved 0.79 Å; less sure, for a field in a slab)"], "bonding": "shortest distance across 2.24 Å (O–Ca, the film's atom first); contacts within 1.17 times their covalent radii and 0.7 Å of both atoms' shortest: O–Ca 3.9 per nm² at 2.24–2.64 Å, La–F 9.8 per nm² at 2.55–3.07 Å", "structure": {"cell_A": [[0.0, 6.647, 0.0], [-7.675, 0.0, 0.0], [0.0, 0.0, 50.4]], "symbols": "F Ca F F Ca F F Ca F F Ca F F Ca F F Ca F F Ca F F Ca F F Ca F F Ca F F Ca F F Ca F F Ca F F Ca F F Ca F F Ca F F Ca F F Ca F F Ca F F Ca F F Ca F F Ca F F Ca F F Ca F La La O O O O O O O La Ta Ta La O O O O O O O La La La La O O O O O O O La Ta Ta La O O O O O O O La La La La O O O O O O O La Ta Ta La O O O O O O O La La", "substrate_atoms": 72, "positions_from_the_learned_potential_A": [[-3.83, 0.0, 6.62], [-1.92, 1.11, 7.43], [-3.83, 2.22, 8.22], [-1.92, 1.11, 9.76], [-3.84, 2.21, 10.54], [-3.84, 6.64, 11.33], [-3.84, 2.22, 12.9], [-3.84, 0.0, 13.69], [-1.92, 1.11, 14.47], [-3.84, 0.0, 16.04], [-1.92, 1.11, 16.82], [-3.84, 2.22, 17.6], [-1.92, 1.11, 19.23], [-3.83, 2.24, 19.88], [-3.85, 6.62, 20.77], [-3.81, 2.27, 22.18], [-3.83, 0.11, 23.0], [-2.18, 1.32, 24.03], [-5.75, 3.33, 6.62], [-3.84, 4.43, 7.43], [-5.75, 5.54, 8.22], [-3.84, 4.43, 9.76], [-5.76, 5.54, 10.54], [-5.76, 3.32, 11.33], [-5.76, 5.54, 12.9], [-5.76, 3.32, 13.69], [-3.84, 4.43, 14.47], [-5.76, 3.32, 16.04], [-3.84, 4.43, 16.82], [-5.76, 5.54, 17.6], [-3.83, 4.44, 19.22], [-5.79, 5.56, 19.93], [-5.81, 3.35, 20.72], [-5.67, 5.52, 22.66], [-5.79, 3.22, 22.93], [-3.93, 3.97, 24.23], [-7.67, 0.0, 6.62], [-5.75, 1.11, 7.43], [-7.67, 2.22, 8.22], [-5.76, 1.11, 9.76], [-0.0, 2.21, 10.54], [-7.67, 6.64, 11.33], [-7.67, 2.22, 12.9], [0.0, 0.0, 13.69], [-5.76, 1.11, 14.47], [0.0, 0.0, 16.04], [-5.76, 1.11, 16.82], [-7.67, 2.22, 17.6], [-5.76, 1.11, 19.23], [-0.01, 2.18, 19.93], [-7.67, 6.58, 20.88], [-0.03, 2.11, 22.38], [-0.15, 0.08, 23.49], [-5.49, 1.25, 24.0], [-1.91, 3.33, 6.62], [-7.67, 4.43, 7.43], [-1.91, 5.54, 8.22], [-7.67, 4.43, 9.76], [-1.92, 5.54, 10.54], [-1.92, 3.32, 11.33], [-1.92, 5.54, 12.9], [-1.92, 3.32, 13.69], [-7.67, 4.43, 14.47], [-1.92, 3.32, 16.04], [-7.67, 4.43, 16.82], [-1.92, 5.54, 17.6], [-0.0, 4.43, 19.19], [-1.89, 5.54, 19.93], [-1.85, 3.38, 20.8], [-1.98, 5.57, 22.54], [-1.85, 3.37, 23.07], [-7.58, 4.32, 23.91], [-2.24, 6.4, 43.78], [-7.36, 2.95, 43.27], [-3.8, 5.1, 43.5], [-0.4, 5.07, 43.29], [-5.51, 1.63, 42.89], [-1.82, 2.01, 42.95], [-7.64, 1.26, 41.25], [-5.43, 6.33, 40.73], [-2.29, 6.47, 41.37], [-3.93, 4.55, 41.3], [-1.86, 1.73, 40.96], [-5.66, 1.55, 41.0], [-0.05, 5.43, 40.86], [-6.23, 3.56, 41.21], [-1.63, 3.62, 40.63], [-3.81, 2.06, 40.62], [-5.99, 1.66, 38.98], [-1.65, 1.35, 39.04], [-3.81, 4.82, 38.88], [-0.0, 5.08, 38.52], [-3.84, 0.47, 38.33], [-1.92, 3.79, 37.86], [-5.76, 3.79, 37.86], [-0.01, 0.46, 37.39], [-3.84, 2.49, 37.19], [-0.01, 2.72, 36.86], [-5.47, 6.23, 36.65], [-2.2, 6.24, 36.65], [-0.0, 5.58, 35.14], [-5.48, 3.95, 35.08], [-2.21, 3.95, 35.09], [-3.84, 2.12, 34.88], [-1.92, 5.86, 34.71], [-5.76, 5.86, 34.71], [-0.0, 2.96, 34.53], [-6.03, 1.14, 34.32], [-1.63, 1.13, 34.32], [-3.84, 6.14, 34.27], [-6.05, 5.5, 32.76], [-1.65, 5.49, 32.76], [-3.83, 2.36, 32.55], [-0.0, 2.59, 32.22], [-3.84, 4.62, 32.02], [-1.92, 1.29, 31.56], [-5.76, 1.3, 31.55], [-0.01, 4.62, 31.09], [-3.87, 6.61, 30.89], [-7.63, 0.24, 30.52], [-5.45, 3.7, 30.43], [-2.18, 3.59, 30.53], [-7.64, 3.02, 28.94], [-5.44, 1.42, 28.81], [-2.23, 1.41, 28.96], [-3.8, 6.26, 28.6], [-1.9, 3.37, 28.52], [-5.75, 3.3, 28.52], [-0.11, 0.51, 28.05], [-6.08, 5.26, 28.1], [-1.55, 5.26, 28.45], [-3.8, 3.7, 28.1], [-5.85, 3.01, 26.57], [-1.64, 2.75, 26.74], [-4.03, 6.59, 26.22], [-7.54, 6.6, 25.74], [-3.72, 2.12, 26.0], [-5.87, 5.24, 25.73]], "relaxed_positions_A": [[-3.83, 0.0, 6.62], [-1.92, 1.11, 7.43], [-3.83, 2.22, 8.22], [-1.92, 1.11, 9.76], [-3.84, 2.21, 10.54], [-3.84, 6.64, 11.33], [-3.84, 2.22, 12.9], [-3.84, 0.0, 13.69], [-1.92, 1.11, 14.47], [-3.84, 0.0, 16.04], [-1.92, 1.11, 16.82], [-3.84, 2.22, 17.6], [-1.9, 1.11, 19.17], [-3.82, 2.22, 19.91], [-3.81, 6.67, 20.7], [-3.81, 2.24, 22.17], [-3.84, 0.07, 23.09], [-2.16, 1.38, 23.94], [-5.75, 3.33, 6.62], [-3.84, 4.43, 7.43], [-5.75, 5.54, 8.22], [-3.84, 4.43, 9.76], [-5.76, 5.54, 10.54], [-5.76, 3.32, 11.33], [-5.76, 5.54, 12.9], [-5.76, 3.32, 13.69], [-3.84, 4.43, 14.47], [-5.76, 3.32, 16.04], [-3.84, 4.43, 16.82], [-5.76, 5.54, 17.6], [-3.83, 4.44, 19.17], [-5.75, 5.55, 19.99], [-5.8, 3.27, 20.62], [-5.44, 5.33, 22.33], [-5.79, 3.15, 22.84], [-3.95, 3.94, 24.12], [-7.67, 0.0, 6.62], [-5.75, 1.11, 7.43], [-7.67, 2.22, 8.22], [-5.76, 1.11, 9.76], [-0.0, 2.21, 10.54], [-7.67, 6.64, 11.33], [-7.67, 2.22, 12.9], [0.0, 0.0, 13.69], [-5.76, 1.11, 14.47], [0.0, 0.0, 16.04], [-5.76, 1.11, 16.82], [-7.67, 2.22, 17.6], [-5.78, 1.08, 19.16], [-0.03, 2.19, 19.93], [-7.66, 6.61, 20.85], [-0.12, 2.21, 22.27], [-0.26, 0.19, 23.38], [-5.77, 1.05, 23.61], [-1.91, 3.33, 6.62], [-7.67, 4.43, 7.43], [-1.91, 5.54, 8.22], [-7.67, 4.43, 9.76], [-1.92, 5.54, 10.54], [-1.92, 3.32, 11.33], [-1.92, 5.54, 12.9], [-1.92, 3.32, 13.69], [-7.67, 4.43, 14.47], [-1.92, 3.32, 16.04], [-7.67, 4.43, 16.82], [-1.92, 5.54, 17.6], [-0.01, 4.45, 19.16], [-1.9, 5.55, 19.97], [-1.9, 3.39, 20.75], [-2.02, 5.61, 22.43], [-1.86, 3.45, 23.1], [-7.53, 4.47, 23.63], [-2.19, 6.45, 43.55], [-7.31, 3.0, 43.04], [-3.75, 5.15, 43.27], [-0.35, 5.12, 43.05], [-5.47, 1.68, 42.65], [-1.77, 2.06, 42.72], [-7.59, 1.32, 41.02], [-5.39, 6.38, 40.5], [-2.25, 6.52, 41.13], [-3.88, 4.6, 41.06], [-1.82, 1.79, 40.72], [-5.62, 1.6, 40.76], [0.0, 5.49, 40.63], [-6.19, 3.61, 40.98], [-1.58, 3.67, 40.4], [-3.76, 2.11, 40.38], [-5.94, 1.72, 38.75], [-1.6, 1.4, 38.81], [-3.76, 4.87, 38.65], [0.04, 5.14, 38.29], [-3.8, 0.52, 38.09], [-1.88, 3.84, 37.63], [-5.71, 3.84, 37.62], [0.04, 0.52, 37.16], [-3.8, 2.55, 36.96], [0.04, 2.78, 36.63], [-5.43, 6.28, 36.42], [-2.15, 6.3, 36.41], [0.04, 5.63, 34.9], [-5.44, 4.0, 34.85], [-2.17, 4.01, 34.86], [-3.79, 2.17, 34.65], [-1.88, 5.92, 34.47], [-5.71, 5.92, 34.47], [0.04, 3.02, 34.3], [-5.98, 1.19, 34.09], [-1.58, 1.18, 34.09], [-3.8, 6.2, 34.04], [-6.01, 5.56, 32.53], [-1.6, 5.55, 32.53], [-3.79, 2.42, 32.32], [0.04, 2.64, 31.98], [-3.8, 4.67, 31.79], [-1.88, 1.35, 31.32], [-5.71, 1.35, 31.32], [0.04, 4.67, 30.86], [-3.79, 6.66, 30.57], [-7.6, 0.33, 30.27], [-5.44, 3.73, 30.19], [-2.12, 3.53, 30.2], [-7.6, 3.06, 28.61], [-5.37, 1.49, 28.5], [-2.29, 1.54, 28.13], [-3.77, 6.32, 28.29], [-1.79, 3.54, 28.18], [-5.68, 3.38, 28.28], [-0.03, 0.59, 27.83], [-6.05, 5.31, 27.86], [-1.51, 5.42, 28.35], [-3.77, 3.84, 27.9], [-5.78, 3.06, 26.31], [-1.63, 3.36, 26.29], [-4.06, 6.61, 25.72], [-7.6, 6.65, 25.58], [-3.59, 2.17, 25.93], [-5.93, 5.26, 25.48]], "largest_force_eV_per_A": 0.07}, "notes_on_the_results": {"warnings": ["La₃TaO₇'s bare levels, and so the dipole, are those of its partly filled plane, and may be far from a real surface's. So may the line-up, where the crystals hardly bond."]}, "run_times": ["structure search with the learned potential PET-MAD and D3 (138 atoms): 422 s on 16 vCPUs (AMD EPYC).", "r²SCAN+rVV10 potentials and edges of a bulk crystal in our DFT code, 2 runs (3 to 22 atoms): 7 to 9 s each on 16 vCPUs (AMD EPYC, Intel Xeon).", "HSE06 band edges of a bulk crystal in our DFT code (3 atoms): 5 s on 16 vCPUs (Intel Xeon).", "HSE06 band edges of a bulk crystal in our DFT code (22 atoms): 7 s on 60 vCPUs (AMD EPYC).", "r²SCAN+rVV10 relaxation of a slab in our DFT code, 7 runs (66 to 138 atoms): 48 to 1,342 s each on 16 vCPUs (AMD EPYC).", "r²SCAN+rVV10 single point of a slab in our DFT code, 7 runs (66 to 138 atoms): 39 to 436 s each on 16 vCPUs (AMD EPYC, Intel Xeon)."]}